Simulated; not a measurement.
{"formula": "MnSb2Te4", "space_group": "C2/m", "property": "Bader charges", "method": {"name": "r²SCAN+rVV10, with Bader's analysis of the density", "program": "our DFT code", "known_error": "In our tests on over 100 crystals, our DFT code's and VASP's mean charges of an element differed by 0.01 e in the median, and by about 0.3 e at most, in perchlorates, where our DFT code's match a calculation with all the electrons."}, "notes": ["Sites are numbered by element in the order of the structure's list, and are given only where an element's atoms differ by 0.05 e or more.", "A Bader charge is not an oxidation state: in a salt it's usually smaller, and in an alloy it also counts how the atoms share the space.", "Our own script averages the atoms' charges, and gives any maximum of the density on a bond between two like atoms of a non-metal or metalloid to those atoms.", "The values leave out spin–orbit coupling.", "The remaining notes are on the crystal's structure and ground state.", "Without a U, the gap in r²SCAN+rVV10 of a compound with moments on an open d shell can be several times too narrow.", "r²SCAN+rVV10 can choose the wrong magnetic order, or give one to a crystal that really has none."], "caution": "The crystal's structure or ground state is in some doubt; see the notes after the results.", "values": {"mean_charges_e": {"Mn": 0.99, "Sb": 0.62, "Te": -0.56}, "charges_of_unlike_sites_e": {"Te1": -0.62, "Te2": -0.51, "Te3": -0.56, "Te4": -0.54}, "mean_basin_volumes_Å3": {"Mn": 14.1, "Sb": 26.7, "Te": 37.7}}, "structure": {"cell": {"a": 14.109, "b": 4.247, "c": 16.138, "beta": 115.37}, "sites": [["Mn", "2a", 0, 0, 0], ["Mn", "2d", 0, 0.5, 0.5], ["Sb", "4i", 0.1507, 0, 0.3789], ["Sb", "4i", 0.2229, 0, 0.8666], ["Te", "4i", 0.1571, 0, 0.5601], ["Te", "4i", 0.1601, 0, 0.1777], ["Te", "4i", 0.3866, 0, 0.0476], ["Te", "4i", 0.4906, 0, 0.3187]], "relaxed_in": "r²SCAN+rVV10", "starting_structure": "a guess, made by putting other elements into another crystal's structure, and relaxing or resizing it with learned potentials"}, "ground_state": {"method": "r²SCAN+rVV10", "program": "our DFT code", "energy_above_hull_meV_per_atom": 15, "magnetic_order": "antiferromagnetic"}, "notes_on_the_results": {"notes": ["The remaining notes are on the crystal's structure and ground state.", "Another structure of this formula, one built by analogy in space group R-3m, lies 7 meV per atom below the crystal."]}, "run_times": {"this_property": ["Our DFT code, r²SCAN+rVV10 single point with Bader charges (28 atoms, 60 k-points, spin-polarised): 2.4 min on 16 vCPUs (AMD EPYC)."]}}